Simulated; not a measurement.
{"material": "Pmmm KAuO₂(011) on R-3 CrGeTe₃(0001)", "family": "junctions of semiconductors and insulators", "design": {"substrate": "CrGeTe3", "film": "KAuO2", "fit": 1}, "method": "One abrupt interface between two stoichiometric slabs in vacuum, at 0 K, with the film strained to the substrate. Indices are on the axes of each space group's standard setting. Each crystal was relaxed beforehand in r²SCAN+rVV10 in VASP. The learned potential PET-MAD ranked its faces and endings, and with D3 chose the arrangement, and but for magnetic metals and some other magnets set the film's thinning and inner displacements and each slab's far face, which DFT holds as they are. r²SCAN+rVV10 in our DFT code (PAW, 480 eV, dipole correction) relaxed up to 6 Å on each side of the interface, and the same atoms of each slab alone, for up to three pairs of endings. The values are those of the pair with the highest work of separation less the cost of its two cuts, which is the potential's less what the bare slabs gain in DFT. Band edges are those of the unstrained bulk crystals in HSE06, plus any spin–orbit shift, lined up by the atoms' potentials in each slab's middle, and followed to the interface along any field there. The spin–orbit shifts of CrGeTe₃ are HSE06's own, on that build. They're how far the whole zone's edges move, against the mean potential, when the coupling is turned on. The spin–orbit shifts of KAuO₂ are from r²SCAN in VASP.", "check_against_measurements": {"summary": "The valence offsets were compared with published measurements on 103 pairs, whatever face was measured, and the conduction offsets on 40, many of them derived from measured gaps. They were 0.91 and 0.93 eV off (root mean square). Half of the valence offsets were within 0.38 eV, but 19 missed by over 1 eV, and the worst by 3.9 eV. Sorted afterwards, those with a face that is said to be made neutral by a partly filled plane, or with a warning of a field, did no better than predicting no change, and those with a gap of over 6 eV were about 1.2 eV off. The work and the dipole are unchecked. About a fifth of the library was added after this comparison: most of its magnets, ordered alloys and semimetals, every crystal of over 24 atoms, and those with Pr, Nd or a noble gas.", "properties": {"valence offset": {"bar": "missed, with a mean error in a change of 0.92 eV, against a bar of 0.35 and 1.76 for predicting no change", "least_change_taken_as_resolved": "0.95 eV"}, "conduction offset": {"bar": "missed, with a mean error in a change of 0.70 eV, against a bar of 0.35 and 1.42 for predicting no change", "least_change_taken_as_resolved": "0.95 eV"}}}, "known_limit": "Our DFT code often warns that a k-mesh, which is shifted off Γ, lacks the crystal's symmetry. For 107 bulk crystals with that warning, the HSE06 gaps were within 0.1 eV of VASP's. Its effect on the slabs is untested.", "warnings": ["HSE06 can miss a magnet's gap by over 1 eV. It makes those of iron(III)'s and chromium(III)'s oxides too wide, and those of manganese(II)'s compounds too narrow.", "Nothing tests how far the two crystals would react in time, or whether this interface could be grown. Other faces, endings or oxygen contents can give very different values."], "caution": "Some of these results are doubtful; see the notes after them.", "substrate": {"formula": "CrGeTe3", "space_group": "R-3", "lattice_lengths_A": [6.875, 6.875, 20.793], "face": "(0001)", "cells_in_the_ending": 1, "outer_planes_before_relaxing": "Te₃, Ge at 0.5 Å, Cr₂ at 1.7 Å, Ge at 2.9 Å", "on_the_relaxed_bare_face": "each element's outermost atom lies at a depth of 0.0 Å for Te, 0.5 Å for Ge and 1.7 Å for Cr", "hse06_gap_eV": 0.55, "r2scan_rvv10_gap_without_spin_orbit_coupling_eV": 0.65, "spin_orbit_coupling_included": true, "bare_ionisation_energy_eV": 5.11, "bare_electron_affinity_eV": 4.56}, "film": {"formula": "KAuO2", "space_group": "Pmmm", "lattice_lengths_A": [3.025, 3.519, 5.806], "face": "(011)", "cells_in_the_ending": 1, "outer_planes_before_relaxing": "O, KAu at 0.7 Å, O at 1.4 Å", "on_the_relaxed_bare_face": "each element's outermost atom lies at a depth of 0.0 Å for O, 0.5 Å for Au and 0.5 Å for K", "note": "The lattice lengths are the unstrained crystal's, and the bare levels the strained film's.", "hse06_gap_eV": 2.88, "r2scan_rvv10_gap_without_spin_orbit_coupling_eV": 1.52, "spin_orbit_coupling_included": true, "bare_ionisation_energy_eV": 5.99, "bare_electron_affinity_eV": 3.11}, "fit": "4 cells of KAuO₂(011) on 2 of CrGeTe₃(0001), with [01-1] along [2-1-10], in 81.9 Å² and 208 atoms; the film is strained by +1.3% and −1.6% in the plane and +0.2% along its normal", "values": {"valence_offset_eV": -1.02, "conduction_offset_eV": 1.3, "work_of_separation_J_per_m2": 0.34, "shortest_distance_across_A": 3.49, "interface_dipole_eV": -0.14, "alignment": "straddling (type I), with the lower conduction edge in CrGeTe₃ and the higher valence edge in CrGeTe₃"}, "standard_errors": {}, "definitions": {"valence_offset_eV": "The film's valence edge less the substrate's.", "conduction_offset_eV": "The film's conduction edge less the substrate's.", "work_of_separation_J_per_m2": "The energy to part the interface into two relaxed slabs, with the film still strained.", "shortest_distance_across_A": "The shortest distance between an atom of the substrate and one of the film.", "interface_dipole_eV": "How far joining raises the film's levels against the substrate's, from where a common vacuum level puts them."}, "search": ["the learned potential PET-MAD, with D3's dispersion, relaxed 32 placings, and has a work of separation of 0.35 J/m² for this one", "CrGeTe₃ ends, before relaxing and in one cell of its face, in Te₃, Ge at 0.5 Å, Cr₂ at 1.7 Å, Ge at 2.9 Å", "KAuO₂ ends, before relaxing and in one cell of its face, in O, KAu at 0.7 Å, O at 1.4 Å", "the potential has no spin, and was given Al in place of Cr", "in the search, magnetic CrGeTe₃ kept its bulk's structure throughout"], "other_endings": [], "bonding": "shortest distance across 3.49 Å (O–Te, the film's atom first); contacts within 1.17 times their covalent radii and 0.7 Å of both atoms' shortest: K–Te 3.7 per nm² at 3.61–3.64 Å", "magnetism": ["bulk CrGeTe₃ is ferromagnetic, with 3.3 µB on Cr and 3.0 µB for each formula unit, which came lowest from 8 collinear starts in VASP's r²SCAN before it was relaxed, though another nearly ties with it; longer and non-collinear orders weren't tried, and the real crystal's may differ", "in our DFT code's spheres, which differ from VASP's, its magnetic atoms nearest the interface have 3.2 µB on Cr, against 3.2 µB on Cr at the bare face; inside the slab they have 3.2 µB on Cr", "CrGeTe₃'s spin–orbit shifts are for one arbitrary direction of its spins", "with spins started as in the bulk, the joined cell has 48.0 µB, and its parts 48.0"], "moments_of_the_structures_atoms_bohr_magnetons": [-0.09, -0.09, -0.09, 0.03, 3.2, 3.19, 0.03, -0.09, -0.09, -0.09, -0.09, -0.09, -0.09, 0.03, 3.2, 3.2, 0.03, -0.09, -0.09, -0.09, -0.09, -0.09, -0.09, 0.03, 3.2, 3.2, 0.03, -0.09, -0.09, -0.09, -0.09, -0.09, -0.1, 0.03, 3.2, 3.19, 0.03, -0.1, -0.09, -0.09, -0.09, -0.09, -0.09, 0.03, 3.2, 3.19, 0.03, -0.09, -0.09, -0.09, -0.09, -0.09, -0.09, 0.03, 3.2, 3.2, 0.03, -0.09, -0.09, -0.09, -0.09, -0.09, -0.09, 0.03, 3.2, 3.2, 0.03, -0.09, -0.09, -0.09, -0.09, -0.09, -0.09, 0.03, 3.2, 3.2, 0.03, -0.09, -0.1, -0.1, -0.0, -0.0, -0.0, 0.0, -0.0, 0.0, -0.0, 0.0, 0.0, -0.0, 0.0, 0.0, 0.0, -0.0, 0.0, 0.0, 0.0, -0.0, 0.0, 0.0, 0.0, -0.0, -0.0, -0.0, -0.0, 0.0, -0.0, -0.0, -0.0, -0.0, -0.0, -0.01, -0.0, -0.0, -0.0, 0.0, -0.0, -0.0, -0.0, 0.0, 0.0, 0.0, -0.0, -0.0, 0.0, -0.0, 0.0, -0.0, 0.0, -0.0, 0.0, 0.0, 0.0, -0.0, -0.0, -0.0, -0.0, 0.0, -0.0, -0.0, -0.0, -0.0, -0.0, -0.01, -0.0, -0.0, -0.0, 0.0, -0.0, -0.0, 0.0, 0.0, 0.0, -0.0, -0.0, 0.0, 0.0, -0.0, 0.0, 0.0, 0.0, -0.0, 0.0, 0.0, 0.0, -0.0, 0.0, -0.0, -0.0, -0.0, -0.0, -0.0, -0.0, -0.0, -0.0, -0.01, -0.0, -0.0, -0.0, 0.0, 0.0, -0.0, -0.0, 0.0, 0.0, 0.0, 0.0, -0.0, 0.0, 0.0, -0.0, 0.0, 0.0, -0.0, 0.0, 0.0, 0.0, -0.0, -0.0, -0.0, -0.0, 0.0, -0.0, -0.0, -0.0, -0.0, -0.0, -0.01], "structure": {"cell_A": [[6.875, 0.0, 0.0], [0.0, 11.908, 0.0], [0.0, 0.0, 64.0]], "symbols": "Te Te Te Ge Cr Cr Ge Te Te Te Te Te Te Ge Cr Cr Ge Te Te Te Te Te Te Ge Cr Cr Ge Te Te Te Te Te Te Ge Cr Cr Ge Te Te Te Te Te Te Ge Cr Cr Ge Te Te Te Te Te Te Ge Cr Cr Ge Te Te Te Te Te Te Ge Cr Cr Ge Te Te Te Te Te Te Ge Cr Cr Ge Te Te Te O K Au O O K Au O O K Au O O K Au O O K Au O O K Au O O K Au O O K Au O O K Au O O K Au O O K Au O O K Au O O K Au O O K Au O O K Au O O K Au O O K Au O O K Au O O K Au O O K Au O O K Au O O K Au O O K Au O O K Au O O K Au O O K Au O O K Au O O K Au O O K Au O O K Au O O K Au O O K Au O", "substrate_atoms": 80, "positions_from_the_learned_potential_A": [[2.15, 0.2, 7.38], [5.62, 1.76, 7.38], [2.54, 3.99, 7.38], [6.88, 3.97, 7.92], [3.44, 1.98, 9.09], [6.88, 0.0, 9.13], [6.88, 3.97, 10.3], [1.29, 1.78, 10.84], [4.69, 0.22, 10.84], [4.34, 3.95, 10.84], [2.15, 4.17, 14.32], [5.62, 5.73, 14.32], [5.97, 2.0, 14.32], [3.44, 1.98, 14.85], [3.44, 5.95, 16.02], [6.88, 3.97, 16.06], [3.44, 1.98, 17.23], [1.29, 5.75, 17.77], [4.69, 4.19, 17.77], [0.9, 1.96, 17.77], [5.59, 2.19, 21.25], [2.19, 3.75, 21.25], [2.54, 0.02, 21.25], [3.44, 5.95, 21.78], [0.0, 3.97, 22.95], [3.44, 1.98, 22.99], [3.44, 5.95, 24.16], [4.72, 3.77, 24.7], [1.25, 2.21, 24.7], [0.9, 5.93, 24.7], [2.15, 0.2, 28.18], [5.62, 1.76, 28.18], [2.54, 3.99, 28.18], [6.88, 3.97, 28.71], [3.44, 1.98, 29.88], [6.88, 0.0, 29.93], [6.88, 3.97, 31.09], [1.29, 1.78, 31.63], [4.69, 0.22, 31.63], [4.34, 3.95, 31.63], [5.59, 6.16, 7.38], [2.19, 7.72, 7.38], [5.97, 9.94, 7.38], [3.44, 9.92, 7.92], [0.0, 7.94, 9.09], [3.44, 5.95, 9.13], [3.44, 9.92, 10.3], [4.72, 7.74, 10.84], [1.25, 6.18, 10.84], [0.9, 9.9, 10.84], [5.59, 10.12, 14.32], [2.19, 11.69, 14.32], [2.54, 7.96, 14.32], [6.88, 7.94, 14.85], [0.0, 11.91, 16.02], [3.44, 9.92, 16.06], [6.88, 7.94, 17.23], [4.72, 11.71, 17.77], [1.25, 10.15, 17.77], [4.34, 7.92, 17.77], [2.15, 8.14, 21.25], [5.62, 9.7, 21.25], [5.97, 5.97, 21.25], [6.88, 11.91, 21.78], [3.44, 9.92, 22.95], [6.88, 7.94, 22.99], [6.88, 11.91, 24.16], [1.29, 9.72, 24.7], [4.69, 8.16, 24.7], [4.34, 11.89, 24.7], [5.59, 6.16, 28.18], [2.19, 7.72, 28.18], [5.97, 9.94, 28.18], [3.44, 9.92, 28.71], [0.0, 7.94, 29.88], [3.44, 5.95, 29.93], [3.44, 9.92, 31.09], [4.72, 7.74, 31.63], [1.25, 6.18, 31.63], [0.9, 9.9, 31.63], [6.55, 11.37, 56.62], [4.43, 9.88, 56.07], [0.92, 9.88, 56.16], [2.19, 11.37, 55.67], [4.69, 11.38, 53.74], [2.43, 9.89, 53.16], [5.87, 9.89, 53.09], [0.18, 11.38, 52.46], [2.86, 11.37, 50.84], [0.58, 9.89, 50.13], [4.02, 9.89, 50.13], [5.17, 11.38, 49.42], [1.02, 11.37, 47.82], [5.61, 9.89, 47.11], [2.17, 9.89, 47.11], [3.32, 11.38, 46.41], [6.05, 11.37, 44.81], [3.76, 9.89, 44.1], [0.32, 9.89, 44.1], [1.47, 11.38, 43.39], [4.2, 11.37, 41.79], [1.91, 9.89, 41.08], [5.35, 9.89, 41.08], [6.5, 11.38, 40.38], [2.31, 11.38, 38.74], [0.04, 9.89, 38.05], [3.49, 9.89, 38.09], [4.67, 11.38, 37.44], [0.37, 11.38, 35.63], [5.01, 9.89, 35.02], [1.63, 9.89, 35.12], [2.86, 11.38, 34.62], [6.55, 2.44, 56.62], [4.43, 0.95, 56.07], [0.92, 0.95, 56.16], [2.19, 2.44, 55.67], [4.69, 2.45, 53.74], [2.43, 0.95, 53.16], [5.87, 0.96, 53.09], [0.18, 2.45, 52.46], [2.86, 2.44, 50.84], [0.58, 0.96, 50.13], [4.02, 0.96, 50.13], [5.17, 2.45, 49.42], [1.02, 2.44, 47.82], [5.61, 0.96, 47.11], [2.17, 0.96, 47.11], [3.32, 2.45, 46.41], [6.05, 2.44, 44.81], [3.76, 0.96, 44.1], [0.32, 0.96, 44.1], [1.47, 2.45, 43.39], [4.2, 2.44, 41.79], [1.91, 0.96, 41.08], [5.35, 0.96, 41.08], [6.5, 2.45, 40.38], [2.32, 2.45, 38.76], [0.06, 0.96, 38.06], [3.49, 0.96, 38.11], [4.68, 2.45, 37.48], [0.38, 2.45, 35.63], [5.01, 0.96, 35.15], [1.63, 0.96, 35.13], [2.88, 2.45, 34.66], [6.55, 5.42, 56.62], [4.43, 3.93, 56.07], [0.92, 3.93, 56.16], [2.19, 5.42, 55.67], [4.69, 5.42, 53.74], [2.43, 3.93, 53.16], [5.87, 3.94, 53.09], [0.18, 5.42, 52.46], [2.86, 5.42, 50.84], [0.58, 3.94, 50.13], [4.02, 3.93, 50.13], [5.17, 5.43, 49.42], [1.02, 5.42, 47.82], [5.61, 3.94, 47.11], [2.17, 3.93, 47.11], [3.32, 5.43, 46.41], [6.05, 5.42, 44.81], [3.76, 3.94, 44.1], [0.32, 3.93, 44.1], [1.47, 5.43, 43.39], [4.2, 5.42, 41.79], [1.91, 3.94, 41.08], [5.35, 3.93, 41.08], [6.5, 5.43, 40.38], [2.32, 5.43, 38.76], [0.07, 3.94, 38.07], [3.5, 3.94, 38.13], [4.68, 5.43, 37.47], [0.38, 5.42, 35.63], [5.01, 3.94, 35.17], [1.64, 3.94, 35.12], [2.88, 5.43, 34.64], [6.55, 8.39, 56.62], [4.43, 6.91, 56.07], [0.92, 6.91, 56.16], [2.19, 8.4, 55.67], [4.69, 8.4, 53.74], [2.43, 6.91, 53.16], [5.87, 6.91, 53.09], [0.18, 8.4, 52.46], [2.86, 8.4, 50.84], [0.58, 6.91, 50.13], [4.02, 6.91, 50.13], [5.17, 8.4, 49.42], [1.02, 8.4, 47.82], [5.61, 6.91, 47.11], [2.17, 6.91, 47.11], [3.32, 8.4, 46.41], [6.05, 8.4, 44.81], [3.76, 6.91, 44.1], [0.32, 6.91, 44.1], [1.47, 8.4, 43.39], [4.2, 8.4, 41.79], [1.91, 6.91, 41.08], [5.35, 6.91, 41.08], [6.5, 8.4, 40.38], [2.3, 8.4, 38.74], [0.05, 6.92, 38.06], [3.49, 6.92, 38.11], [4.67, 8.4, 37.44], [0.36, 8.4, 35.63], [5.01, 6.92, 35.14], [1.63, 6.92, 35.12], [2.86, 8.41, 34.62]], "relaxed_positions_A": [[2.15, 0.2, 7.38], [5.62, 1.76, 7.38], [2.54, 3.99, 7.38], [6.88, 3.97, 7.92], [3.44, 1.98, 9.09], [6.88, 0.0, 9.13], [6.88, 3.97, 10.3], [1.29, 1.78, 10.84], [4.69, 0.22, 10.84], [4.34, 3.95, 10.84], [2.15, 4.17, 14.32], [5.62, 5.73, 14.32], [5.97, 2.0, 14.32], [3.44, 1.98, 14.85], [3.44, 5.95, 16.02], [6.88, 3.97, 16.06], [3.44, 1.98, 17.23], [1.29, 5.75, 17.77], [4.69, 4.19, 17.77], [0.9, 1.96, 17.77], [5.59, 2.19, 21.25], [2.19, 3.75, 21.25], [2.54, 0.02, 21.25], [3.44, 5.95, 21.78], [0.0, 3.97, 22.95], [3.44, 1.98, 22.99], [3.44, 5.95, 24.16], [4.72, 3.77, 24.7], [1.25, 2.21, 24.7], [0.9, 5.93, 24.7], [2.16, 0.2, 28.18], [5.62, 1.77, 28.17], [2.54, 3.98, 28.19], [6.87, 3.97, 28.71], [3.43, 1.99, 29.9], [6.88, 0.0, 29.9], [6.88, 3.97, 31.08], [1.27, 1.77, 31.63], [4.7, 0.21, 31.62], [4.34, 3.96, 31.63], [5.59, 6.16, 7.38], [2.19, 7.72, 7.38], [5.97, 9.94, 7.38], [3.44, 9.92, 7.92], [0.0, 7.94, 9.09], [3.44, 5.95, 9.13], [3.44, 9.92, 10.3], [4.72, 7.74, 10.84], [1.25, 6.18, 10.84], [0.9, 9.9, 10.84], [5.59, 10.12, 14.32], [2.19, 11.69, 14.32], [2.54, 7.96, 14.32], [6.88, 7.94, 14.85], [0.0, 11.91, 16.02], [3.44, 9.92, 16.06], [6.88, 7.94, 17.23], [4.72, 11.71, 17.77], [1.25, 10.15, 17.77], [4.34, 7.92, 17.77], [2.15, 8.14, 21.25], [5.62, 9.7, 21.25], [5.97, 5.97, 21.25], [6.88, 11.91, 21.78], [3.44, 9.92, 22.95], [6.88, 7.94, 22.99], [6.88, 11.91, 24.16], [1.29, 9.72, 24.7], [4.69, 8.16, 24.7], [4.34, 11.89, 24.7], [5.59, 6.16, 28.17], [2.19, 7.72, 28.18], [5.96, 9.94, 28.17], [3.44, 9.92, 28.73], [-0.0, 7.94, 29.88], [3.43, 5.95, 29.92], [3.42, 9.92, 31.12], [4.72, 7.74, 31.62], [1.25, 6.18, 31.63], [0.88, 9.91, 31.62], [6.55, 11.37, 56.62], [4.43, 9.89, 56.07], [0.92, 9.88, 56.16], [2.19, 11.37, 55.67], [4.69, 11.38, 53.74], [2.43, 9.89, 53.16], [5.86, 9.89, 53.09], [0.18, 11.38, 52.46], [2.86, 11.37, 50.84], [0.58, 9.89, 50.13], [4.01, 9.89, 50.13], [5.17, 11.38, 49.42], [1.02, 11.37, 47.82], [5.61, 9.89, 47.12], [2.17, 9.89, 47.12], [3.32, 11.38, 46.41], [6.04, 11.37, 44.81], [3.76, 9.89, 44.1], [0.32, 9.89, 44.1], [1.47, 11.38, 43.39], [4.2, 11.37, 41.79], [1.91, 9.89, 41.08], [5.35, 9.89, 41.08], [6.5, 11.38, 40.38], [2.31, 11.38, 38.74], [0.04, 9.89, 38.05], [3.49, 9.89, 38.09], [4.67, 11.38, 37.44], [0.37, 11.38, 35.63], [5.02, 9.89, 35.05], [1.63, 9.89, 35.12], [2.86, 11.38, 34.6], [6.55, 2.44, 56.62], [4.43, 0.95, 56.07], [0.92, 0.95, 56.16], [2.19, 2.44, 55.67], [4.69, 2.45, 53.74], [2.43, 0.96, 53.16], [5.86, 0.96, 53.09], [0.18, 2.45, 52.46], [2.86, 2.44, 50.84], [0.58, 0.96, 50.13], [4.01, 0.96, 50.13], [5.17, 2.45, 49.42], [1.02, 2.44, 47.82], [5.61, 0.96, 47.12], [2.17, 0.96, 47.12], [3.32, 2.45, 46.41], [6.04, 2.44, 44.81], [3.76, 0.96, 44.1], [0.32, 0.96, 44.1], [1.47, 2.45, 43.39], [4.2, 2.44, 41.79], [1.91, 0.96, 41.08], [5.35, 0.96, 41.08], [6.5, 2.45, 40.38], [2.32, 2.45, 38.77], [0.06, 0.96, 38.07], [3.49, 0.96, 38.11], [4.68, 2.45, 37.47], [0.38, 2.45, 35.64], [5.01, 0.97, 35.16], [1.64, 0.96, 35.12], [2.88, 2.45, 34.64], [6.55, 5.42, 56.62], [4.43, 3.93, 56.07], [0.92, 3.93, 56.16], [2.19, 5.42, 55.67], [4.69, 5.42, 53.74], [2.43, 3.93, 53.16], [5.86, 3.94, 53.09], [0.18, 5.42, 52.46], [2.86, 5.42, 50.84], [0.58, 3.94, 50.13], [4.01, 3.94, 50.13], [5.17, 5.43, 49.42], [1.02, 5.42, 47.82], [5.61, 3.94, 47.12], [2.17, 3.94, 47.12], [3.32, 5.43, 46.41], [6.04, 5.42, 44.81], [3.76, 3.94, 44.1], [0.32, 3.94, 44.1], [1.47, 5.43, 43.39], [4.2, 5.42, 41.79], [1.91, 3.94, 41.08], [5.35, 3.94, 41.08], [6.5, 5.43, 40.38], [2.32, 5.43, 38.77], [0.07, 3.94, 38.07], [3.5, 3.94, 38.12], [4.68, 5.43, 37.47], [0.38, 5.43, 35.63], [5.01, 3.94, 35.18], [1.64, 3.94, 35.12], [2.88, 5.43, 34.63], [6.55, 8.39, 56.62], [4.43, 6.91, 56.07], [0.92, 6.91, 56.16], [2.19, 8.4, 55.67], [4.69, 8.4, 53.74], [2.43, 6.91, 53.16], [5.86, 6.91, 53.09], [0.18, 8.4, 52.46], [2.86, 8.4, 50.84], [0.58, 6.91, 50.13], [4.01, 6.91, 50.13], [5.17, 8.4, 49.42], [1.02, 8.4, 47.82], [5.61, 6.91, 47.12], [2.17, 6.91, 47.12], [3.32, 8.4, 46.41], [6.04, 8.4, 44.81], [3.76, 6.91, 44.1], [0.32, 6.91, 44.1], [1.47, 8.4, 43.39], [4.2, 8.4, 41.79], [1.91, 6.91, 41.08], [5.35, 6.91, 41.08], [6.5, 8.4, 40.38], [2.31, 8.4, 38.74], [0.06, 6.92, 38.06], [3.49, 6.92, 38.11], [4.66, 8.4, 37.44], [0.37, 8.4, 35.63], [5.01, 6.91, 35.16], [1.63, 6.92, 35.12], [2.86, 8.41, 34.6]], "largest_force_eV_per_A": 0.051}, "notes_on_the_results": {"warnings": ["The comparison with measurements had no search of the whole zone, and took every spin–orbit shift from r²SCAN, so it doesn't test how the edges of CrGeTe₃ are found here."]}, "run_times": ["structure search with the learned potential PET-MAD and D3 (208 atoms): 437 s on 16 vCPUs (AMD EPYC).", "r²SCAN+rVV10 potentials and edges of a bulk crystal in our DFT code, 2 runs (4 to 10 atoms): 5 to 16 s each on 16 vCPUs (AMD EPYC).", "HSE06 band edges of a bulk crystal in our DFT code, 2 runs (4 to 10 atoms): 8 to 57 s each on 16 vCPUs (Intel Xeon).", "r²SCAN+rVV10 relaxation of a slab in our DFT code, 3 runs (80 to 208 atoms): 51 to 841 s each on 16 vCPUs (AMD EPYC, Intel Xeon).", "r²SCAN+rVV10 single point of a slab in our DFT code (208 atoms): 759 s on 60 vCPUs (AMD EPYC).", "r²SCAN+rVV10 single point of a slab in our DFT code, 2 runs (80 to 128 atoms): 63 to 112 s each on 16 vCPUs (AMD EPYC, Intel Xeon).", "HSE06 band edges of CrGeTe₃, at listed points and over the zone, in our DFT code (10 atoms): 70 s on 16 vCPUs (AMD EPYC).", "HSE06 band edges of CrGeTe₃ over the zone, without and with spin–orbit coupling, each started from r²SCAN, in our DFT code (10 atoms): 4,321 s on 16 vCPUs (Intel Xeon).", "HSE06 band edges of KAuO₂, at listed points and over the zone, in our DFT code (4 atoms): 12 s on 16 vCPUs (AMD EPYC)."]}